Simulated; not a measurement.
{"formula": "LaY3O6", "space_group": "C2", "property": "surface energy and band edges", "of": {"face": "(1 1 -1)", "terminations": ["La2YO4, with YO2 at 0.29 Å beneath it as cut", "YO2, with Y2O at 0.28 Å beneath it as cut"]}, "method": {"name": "r²SCAN on a slab", "program": "dft"}, "notes": ["The cut breaks 9.7 Y–O (2.25 to 2.33 Å) and 4.8 La–O (2.36 to 2.45 Å) bonds per nm², for the two new faces together.", "The slab's two sides differ, so its energy and stress are their means, and any pair of numbers is in the order of the terminations.", "The slab is bare and stoichiometric. A learned potential (PET-OMat) chose its cut.", "The remaining notes are on the crystal's structure and ground state.", "The gap in r²SCAN is typically 20 to 30% too narrow, by our tests."], "caution": "Some of these results are doubtful; see the notes after them.", "values": {"mean_surface_energy_J_per_m2": null, "ionisation_energy_eV": null, "electron_affinity_eV": null}, "structure": {"cell": {"a": 15.293, "b": 10.789, "c": 10.785, "beta": 134.85}, "sites": [["La", "2a", 0, 0, 0], ["La", "2a", 0, 0.4939, 0], ["La", "4c", 0.03, 0.7764, 0.2831], ["Y", "2b", 0, 0.0609, 0.5], ["Y", "2b", 0, 0.5543, 0.5], ["Y", "4c", 0.0344, 0.2758, 0.7812], ["Y", "4c", 0.2415, 0.2789, 0.7386], ["Y", "4c", 0.2485, 0.5261, 0.9667], ["Y", "4c", 0.2487, 0.0262, 0.5339], ["Y", "4c", 0.2497, 0.2742, 0.249], ["O", "4c", 0.1056, 0.4049, 0.7045], ["O", "4c", 0.114, 0.1517, 0.0087], ["O", "4c", 0.1152, 0.1755, 0.4747], ["O", "4c", 0.1156, 0.9096, 0.5266], ["O", "4c", 0.1232, 0.3699, 0.2684], ["O", "4c", 0.1227, 0.6482, 0.2189], ["O", "4c", 0.123, 0.6698, 0.7568], ["O", "4c", 0.1317, 0.8761, 0.993], ["O", "4c", 0.1519, 0.1361, 0.7811], ["O", "4c", 0.1534, 0.6302, 0.5256], ["O", "4c", 0.1565, 0.4112, 0.0219], ["O", "4c", 0.1591, 0.9171, 0.2917]], "relaxed_in": "r²SCAN", "starting_structure": "a guess, made by putting other elements into another crystal's structure, and relaxing or resizing it with learned potentials", "slab": {"atoms": 120, "thickness_A": 22.9, "surface_cell": {"a": 9.36, "b": 9.36, "gamma": 70.8}}}, "ground_state": {"method": "r²SCAN", "program": "dft", "energy_above_hull_meV_per_atom": 22, "magnetic_order": "none"}, "notes_on_the_results": {"notes": ["As cut, the slab has an electric field inside, from a polar cut or from charge that passes between its sides, and it wasn't relaxed. Another termination of this face needn't have one. Such a field tilts a slab's levels, and makes its energy depend on its thickness. So its figures are unreliable, and none is given as a value."], "on_the_method": {"known_error": "None applies, since it gives no value."}}, "run_times": {"this_property": ["The learned potential PET-OMat, first guess at the structure, which DFT may not use (40 atoms): 14 s on 4 vCPUs (AMD EPYC).", "The learned potential PET-OMat, screening and relaxations of candidate slabs, 6 runs: from 52 s (at most 128 atoms, 1 face) to 12 min (at most 128 atoms, 12 faces) on 16 vCPUs (Intel Xeon), summing to 23 min.", "r²SCAN single point, 22 runs: from 18 s (40 atoms, 36 k-points) to 4.9 min (240 atoms, 4 k-points, cell with vacuum) on 16 vCPUs (AMD EPYC), summing to 32 min.", "r²SCAN relaxation in a fixed cell, 6 runs (4 k-points, cell with vacuum): from 39 s (80 atoms, 5 steps) to 95 s (120 atoms, 6 steps) on 16 vCPUs (AMD EPYC), summing to 6.7 min.", "r²SCAN single point with band energies, 3 runs (120 atoms, 9 k-points, bands at 14 k-points, cell with vacuum): 3.4 to 3.9 min each on 16 vCPUs (AMD EPYC), summing to 11 min.", "r²SCAN single point with band energies, 2 runs (40 atoms, bands at 1 k-point): 36 s (2×2×2 k-mesh) and 53 s (16 k-points) on 4 vCPUs (AMD EPYC).", "HSE06 single point with band energies (40 atoms, 2×2×2 k-mesh, bands at 1 k-point): 38 s on 16 vCPUs (AMD EPYC).", "HSE06 single point, 3 runs (80 atoms, 4 k-points, cell with vacuum): 41 to 60 min each on 32 vCPUs (AMD EPYC), summing to 2.5 h.", "Together these used 99 vCPU-hours.", "These runs were for 8 cuts of its faces together."]}}